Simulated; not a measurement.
{"property": "cleavage with guests", "host": "Ru", "host_structure": "hcp", "plane": "(0 0 0 1)", "guest": "H between sites", "coverage": "5.26 per nm², which is 1 in 3 of the plane's own cells", "series": ["The cleavage of hcp Ru on (0 0 0 1), with guests between sites, 1 in 3 cells", "The cleavage of hcp Ru on (0 0 0 1), with H between sites"], "definition": "The guests lie in an ordered sheet at the cut. The work of separation is the energy to part the crystal at a cut, per unit area, and so is the sum of the two new faces' energies. The rigid one moves the two sides apart with no atom relaxed, and the traction is its slope with the opening. The relaxed work's change for each guest is the guest's energy on the new face less that in the crystal, which is the segregation energy in Rice and Wang's theory of embrittlement. A negative one weakens the crystal. The number of guests is fixed, as in a fast fracture, and every cell is neutral. The relaxed work takes them from their lowest form in the crystal to their lowest on a face, and the rigid one parts the crystal as it has relaxed around them. The rigid values are those of one cut. The cut one layer further along, or one that leaves the guests on the other half, can be weaker. Other defects of the same atoms in the crystal, such as a guest on a host atom's site, with that atom pushed out, weren't searched, and may be lower. The z axis is the plane's normal, so a slab's upper face is (0 0 0 1).", "method": "r²SCAN in VASP 6.6.1 (a patched build), on 24 sites that are 17.0 Å thick, in a cell of 4.68 × 4.68 Å at 60°, with about 12.5 Å of vacuum once they're apart. The learned potential PET-MAD ranked the plane's cuts, of which r²SCAN's lowest was taken, and searched the clean faces for a reconstruction in this cell. It then relaxed the guest from a grid over the faces and from just under them, and from the crystal's empty spheres near the cut, in 136 relaxations. r²SCAN relaxed the lowest forms, and every value and structure here is DFT's. In the crystal the plane's lattice and the cell's lean were held, and its height relaxed on the coarser mesh, so the traction at no opening isn't quite zero. The guest was given no moment of its own in its relaxations. In the guest's relaxations, the host's own atoms were given moments only on a face whose clean form has some. Proposed forms in which a layer peels off, or a whole dense plane of a clean face slides onto other sites, were left out, since in a metastable crystal they begin another phase. The slab's middle, with 6 of its atoms, was held as in the crystal. The rest was relaxed on 36 k-points, and the energy is on 100 k-points, with Methfessel–Paxton smearing of 0.16 eV and, where its faces differ, a dipole correction. A relaxation had that only if the slab has a gap and its two vacuum levels differ by over 1 eV. The closed cell has the same points in the plane, and its cut was opened by lengthening its third vector, with fewer points along that as it opens, which can move the curve's tail by up to 3% of the work. All values are from plane waves to 600 eV and the PAW datasets Ru_sv_GW and H_GW. Stresses were corrected for the basis's Pulay stress. Moments, parallel on each face, were tried on any d elements among the atoms that lose bonds. A magnetic state is given if it's over 4 meV lower, so where moments are just setting in, a traction can be too high by a few per cent of the peak. PBEsol, RPBE and r²SCAN+rVV10 repeated the key energies, and the traction at r²SCAN's peak, as single points on its structures, strained to their own lattices, but for r²SCAN+rVV10, which is on r²SCAN's. The other functionals had the starting moments of r²SCAN's magnetic states, and tried no others. Bader's charges are from critic2. Neighbours are listed out to 3.22 Å, or to 1.22 times the nearest one's distance if that is more, and gaps are those on the k-mesh. There is no spin–orbit coupling, zero-point motion or temperature.", "known_errors": "On the cases calculated so far, the main method passed its check against published measurements, most of them taken from abstracts or at second hand: against hydrogen's measured heats of adsorption on metals, less those of solution, the sign was right in 16 of 16. The size was off by 27% (0.19 eV) at the median of 16, and typically 1.3 times the measured one, and the order was right in 96% of the pairs whose measurements differ by over 30%. In a few tests, a finer k-mesh, a thicker slab or single points in a second code, our DFT code, moved a guest's change in the relaxed work by about 0.01 eV, or under 1% of its cell's work. A harder search of 9 random cases moved none by over 0.01 eV. Those forms are included, but a face, or a guest on a site, may have a lower one too. The changes in the rigid work and the traction depend far more on the guest's form, and on how it lies to the cut: with N in AlN, two equally low forms give the first as 0.0 and −1.0 eV. ", "change_in_the_relaxed_work_eV_per_guest": {"r2SCAN": -1.04, "PBEsol": -0.99, "RPBE": -0.96, "r2SCAN+rVV10": -1.04}, "agreement_on_that_change": "The methods agree on the sign. They span 0.08 eV, or 8% of their mean size.", "change_in_the_relaxed_work_percent": {"r2SCAN": -15.3, "PBEsol": -13.8, "RPBE": -16.3, "r2SCAN+rVV10": -13.5}, "change_in_the_rigid_work_eV_per_guest": {"r2SCAN": -1.09, "PBEsol": -1.04, "RPBE": -0.99, "r2SCAN+rVV10": -1.09}, "change_in_the_peak_traction_percent": {"r2SCAN": -10.7, "PBEsol": -9.5, "RPBE": -10.2, "r2SCAN+rVV10": -10.2}, "agreement_on_the_traction's_change": "The methods agree on the sign. They span 1.2 percentage points, or 12% of their mean size.", "relaxed_work_of_separation_J_per_m2": {"with_guests": {"r2SCAN": 4.85, "PBEsol": 5.27, "RPBE": 4.07, "r2SCAN+rVV10": 5.65}, "clean": {"r2SCAN": 5.73, "PBEsol": 6.12, "RPBE": 4.86, "r2SCAN+rVV10": 6.53}}, "peak_traction_GPa": {"with_guests": {"r2SCAN": 35.4, "PBEsol": 38.1, "RPBE": 31.4, "r2SCAN+rVV10": 37.7}, "clean": {"r2SCAN": 39.6, "PBEsol": 42.1, "RPBE": 34.9, "r2SCAN+rVV10": 42.0}}, "cut": {"bonds_broken_in_the_cell": "9 Ru–Ru of 2.64 Å", "outermost_atoms": "3 Ru on both faces", "gap_between_its_atomic_planes_ang": 2.13}, "perfect_crystal_r2SCAN": {"space_group": "P6_3/mmc (194)", "conventional_cell_to_which_the_indices_refer": {"a_ang": 2.704, "c_ang": 4.26, "gamma": 120.0}, "atoms": [{"element": "Ru", "neighbours_ang": "6 Ru at 2.641, 6 Ru at 2.704", "bader_charge_e": 0.0}]}, "guest_in_the_crystal_r2SCAN": {"distance_from_the_cut's_middle_ang": 0.0, "neighbours_ang": "6 Ru at 1.928", "bader_charge_e": -0.22, "expansion_along_the_normal_on_the_coarser_mesh_ang": 0.08, "that_on_the_finer_mesh_estimated_from_its_remaining_stress_ang": 0.05, "starts_on_the_coarser_mesh": [{"start": "one of the search's", "ended": "as the one given"}, {"start": "one of the search's", "energy_eV": 0.42, "distance_from_the_cut's_middle_ang": 0.56, "neighbours_ang": "4 Ru at 1.747, 1 Ru at 2.667, 3 Ru at 3.070, 6 Ru at 3.176"}, {"start": "a shake of the best", "energy_eV": 0.0}], "structure": {"cell_ang": [[4.056, -2.342, 0.0], [4.056, 2.342, 0.0], [0.0, 0.0, 17.118]], "atoms_ang": ["Ru -1.369 -0.795 1.076", "Ru -1.352 0.777 3.202", "Ru -1.351 -0.785 5.331", "Ru -1.350 0.777 7.467", "Ru -1.350 -0.784 9.599", "Ru -1.351 0.777 11.734", "Ru -1.352 -0.785 13.864", "Ru -1.369 0.787 15.990", "Ru 1.372 -0.795 1.076", "Ru 1.355 0.777 3.202", "Ru 1.354 -0.785 5.331", "Ru 1.353 0.777 7.467", "Ru 1.353 -0.784 9.599", "Ru 1.354 0.777 11.734", "Ru 1.355 -0.785 13.864", "Ru 1.372 0.787 15.990", "Ru 4.058 -0.763 1.076", "Ru 4.058 0.776 3.202", "Ru 4.058 -0.784 5.331", "Ru 4.058 0.777 7.467", "Ru 4.058 -0.785 9.599", "Ru 4.058 0.777 11.734", "Ru 4.058 -0.783 13.864", "Ru 4.058 0.756 15.990", "H 0.002 -0.004 -0.026"]}}, "guest_on_a_face_r2SCAN": {"face": "upper", "height_over_the_host's_outermost_atom_ang": 1.06, "neighbours_ang": "3 Ru at 1.899", "bader_charge_e": -0.27, "work_function_eV": {"upper_face": 5.11, "lower_face": 5.0}, "starts_on_the_coarser_mesh": [{"start": "one of the search's", "ended": "as the one given"}, {"start": "one of the search's", "energy_eV": 0.1, "face": "upper", "height_over_the_host's_outermost_atom_ang": 1.06, "neighbours_ang": "3 Ru at 1.896, 1 Ru at 3.113"}, {"start": "a shake of the best", "energy_eV": 0.0}], "structure": {"cell_ang": [[4.056, -2.342, 0.0], [4.056, 2.342, 0.0], [0.0, 0.0, 27.4]], "atoms_ang": ["Ru -1.352 -0.781 6.310", "Ru -1.351 0.781 8.359", "Ru -1.350 -0.780 10.495", "Ru -1.351 0.781 12.641", "Ru -1.351 -0.781 14.771", "Ru -1.354 0.782 16.917", "Ru -1.345 -0.777 19.046", "Ru -1.364 0.788 21.115", "Ru 1.354 -0.781 6.310", "Ru 1.353 0.781 8.359", "Ru 1.352 -0.780 10.495", "Ru 1.353 0.781 12.641", "Ru 1.353 -0.781 14.771", "Ru 1.356 0.782 16.917", "Ru 1.347 -0.777 19.046", "Ru 1.366 0.788 21.115", "Ru 4.057 -0.779 6.310", "Ru 4.057 0.781 8.359", "Ru 4.057 -0.782 10.495", "Ru 4.057 0.781 12.641", "Ru 4.057 -0.781 14.771", "Ru 4.057 0.777 16.917", "Ru 4.057 -0.788 19.046", "Ru 4.057 0.766 21.115", "H 0.001 0.000 22.175"]}}, "clean_slab_r2SCAN": {"work_function_eV": 5.0, "largest_move_from_the_crystal's_sites_ang": 0.06}, "rigid_opening_with_guests_r2SCAN": {"columns": ["opening_ang", "energy_J_per_m2", "traction_GPa"], "rows": ["0 | 0.0 | 1.03", "0.25 | 0.456 | 29.8", "0.45 | 1.113 | 35.1", "0.51 | 1.322 | 35.4", "0.65 | 1.807 | 34.5", "0.9 | 2.612 | 29.9", "1.4 | 3.797 | 17.8", "2.2 | 4.642 | 5.53", "apart | 4.998 | –"]}, "rigid_opening_clean_r2SCAN": {"columns": ["opening_ang", "energy_J_per_m2", "traction_GPa"], "rows": ["0 | 0.0 | 0.13", "0.25 | 0.515 | 33.9", "0.45 | 1.261 | 39.5", "0.5 | 1.456 | 39.6", "0.65 | 2.04 | 38.7", "0.9 | 2.95 | 34.0", "1.4 | 4.333 | 21.6", "2.2 | 5.42 | 7.56", "apart | 5.915 | –"]}, "run_times": ["r²SCAN relaxation of the crystal, in VASP (2 atoms): 491 s on 16 vCPUs (AMD EPYC).", "a search of cuts and their faces on the learned potential PET-MAD (8 atoms): 147 s on 16 vCPUs (AMD EPYC).", "r²SCAN relaxation of a slab, in VASP (8 atoms): 353 s on 16 vCPUs (AMD EPYC).", "r²SCAN trial of moments, in VASP (8 atoms): 485 s on 16 vCPUs (AMD EPYC).", "r²SCAN relaxation of a slab, from a shake, in VASP (8 atoms): 817 s on 16 vCPUs (AMD EPYC).", "a search of faces in a wider cell on the learned potential PET-MAD (24 atoms): 118 s on 16 vCPUs (AMD EPYC).", "r²SCAN relaxation of a slab, in VASP, 3 runs (24 to 25 atoms): 468 to 998 s each on 32 vCPUs (AMD EPYC).", "r²SCAN trial of moments, in VASP (24 atoms): 980 s on 32 vCPUs (AMD EPYC).", "r²SCAN relaxation of a slab, from a shake, in VASP, 2 runs (24 to 25 atoms): 3,585 to 3,910 s each on 32 vCPUs (AMD EPYC).", "a search of a guest's sites on the learned potential PET-MAD (24 atoms): 53 s on 16 vCPUs (AMD EPYC).", "r²SCAN single point of the closed cell, in VASP, 3 runs (24 to 25 atoms): 161 to 529 s each on 32 vCPUs (AMD EPYC, Intel Xeon).", "r²SCAN single point of a slab, in VASP, 4 runs (24 to 25 atoms): 442 to 2,154 s each on 32 vCPUs (AMD EPYC, Intel Xeon).", "r²SCAN single point of a partly opened cut, in VASP, 14 runs (24 to 25 atoms): 341 to 769 s each on 32 vCPUs (AMD EPYC, Intel Xeon).", "PBEsol relaxation of the crystal, in VASP (2 atoms): 73 s on 16 vCPUs (AMD EPYC).", "PBEsol single point of the closed cell, in VASP, 2 runs (24 to 25 atoms): 245 to 272 s each on 32 vCPUs (AMD EPYC, Intel Xeon).", "PBEsol single point of a slab, in VASP, 4 runs (24 to 25 atoms): 199 to 395 s each on 32 vCPUs (AMD EPYC, Intel Xeon).", "PBEsol single point of a partly opened cut, in VASP, 2 runs (24 to 25 atoms): 396 to 432 s each on 32 vCPUs (AMD EPYC).", "RPBE relaxation of the crystal, in VASP (2 atoms): 80 s on 16 vCPUs (AMD EPYC).", "RPBE single point of the closed cell, in VASP, 2 runs (24 to 25 atoms): 311 to 382 s each on 32 vCPUs (AMD EPYC).", "RPBE single point of a slab, in VASP, 4 runs (24 to 25 atoms): 268 to 390 s each on 32 vCPUs (AMD EPYC, Intel Xeon).", "RPBE single point of a partly opened cut, in VASP, 2 runs (24 to 25 atoms): 295 to 523 s each on 32 vCPUs (AMD EPYC).", "r²SCAN+rVV10 single point of the closed cell, in VASP, 2 runs (24 to 25 atoms): 403 to 456 s each on 32 vCPUs (AMD EPYC, Intel Xeon).", "r²SCAN+rVV10 single point of a slab, in VASP, 4 runs (24 to 25 atoms): 426 to 800 s each on 32 vCPUs (AMD EPYC).", "r²SCAN+rVV10 single point of a partly opened cut, in VASP, 2 runs (24 to 25 atoms): 532 to 621 s each on 32 vCPUs (AMD EPYC, Intel Xeon).", "a search of a guest's sites under the faces on the learned potential PET-MAD (24 atoms): 40 s on 16 vCPUs (Intel Xeon).", "a search of a guest's sites in the crystal on the learned potential PET-MAD (24 atoms): 56 s on 16 vCPUs (Intel Xeon).", "r²SCAN relaxation of the crystal with its guest, in VASP, 2 runs (25 atoms): 411 to 445 s each on 32 vCPUs (Intel Xeon).", "r²SCAN relaxation of the crystal with its guest, from a shake, in VASP (25 atoms): 2,502 s on 32 vCPUs (Intel Xeon)."]}